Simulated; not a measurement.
{"material": "P6₃/m Nb₃S₄(10-10) on I-42d AgAlS₂(101)", "family": "metals on semiconductors and insulators", "design": {"substrate": "AgAlS2", "film": "Nb3S4", "fit": 1}, "method": "One abrupt interface between two stoichiometric slabs in vacuum, at 0 K, with the film strained to the substrate. Indices are on the axes of each space group's standard setting. Each crystal was relaxed beforehand in r²SCAN+rVV10 in VASP. The learned potential PET-MAD ranked its faces and endings, and with D3 chose the arrangement, and but for magnetic metals and some other magnets set the film's thinning and inner displacements and each slab's far face, which DFT holds as they are. r²SCAN+rVV10 in our DFT code (PAW, 480 eV, dipole correction) relaxed up to 6 Å on each side of the interface, and the same atoms of each slab alone, for up to three pairs of endings. The values are those of the pair with the highest work of separation less the cost of its two cuts, which is the potential's less what the bare slabs gain in DFT. Band edges are those of the unstrained bulk crystals in HSE06, plus any spin–orbit shift from r²SCAN in VASP, lined up by the atoms' potentials in each slab's middle, and followed to the interface along any field there.", "check_against_measurements": {"summary": "The barriers were compared with published measurements on 249 pairs, whatever face was measured and with a pair's two barriers related by its measured gap, and were 0.45 eV off for electrons and 0.53 for holes (root mean square), with the largest misses on wide gaps. Their differences between two substrates under one metal beat predicting none, though for electrons only narrowly without the gaps of over 5 eV, but those between two metals on one substrate didn't: they were 0.44 eV off against 0.38, though 70% of those measured at 0.2 eV or more had the right sign. The works were compared with those of 62 pairs, mostly from liquid drops on ceramics or glass and then raised by 28% (the median by which the solid metals' calculated surface energies exceed their liquids' measured surface tensions), and were 0.76 J/m² too high on average, most of all on nitrides, SiC and diamond, and their differences were worse than predicting none (1.04 against 0.54 J/m²). The dipole is unchecked. Where two metals' barriers were calculated to differ by 0.65 eV or more, the measured difference was typically a third of that, so a ranking of metals is the calculation's, and may not hold in real contacts. The 25 electron barriers that were calculated at 0.6 eV or less, with 1.5 eV or more for holes, were 0.5 eV too low on average. About a fifth of the library was added after this comparison: most of its magnets, ordered alloys and semimetals, every crystal of over 24 atoms, and those with Pr, Nd or a noble gas. Eleven electron barriers with those metals, seven of them Cr's, were then 0.77 eV off, or 0.43 without Cr on BN, which was 2.2 eV too low. Three more were stopped unfinished.", "properties": {"electron barrier": {"bar": "missed, with an error in a change of substrate of 0.63 eV, against a bar of 0.40 and 1.31 for predicting no change", "least_change_taken_as_resolved": "0.65 eV"}, "hole barrier": {"bar": "missed, with an error in a change of substrate of 0.80 eV, against a bar of 0.40 and 1.71 for predicting no change", "least_change_taken_as_resolved": "0.8 eV"}}, "failed": {"a barrier's change between two metals on one substrate": "an error of 0.44 eV, against a bar of 0.40 and 0.38 for predicting no change", "work of separation": "an error in a change of 1.04 J/m², against a bar of 0.45 and 0.54 for predicting no change"}}, "known_limit": "Against measurements of liquid metals on crystals with a gap, this method's works of separation did worse than predicting no change. They are those of ideal, clean faces, and can be many times the measured ones, above all on diamond, SiC and nitrides. Our DFT code often warns that a k-mesh, which is shifted off Γ, lacks the crystal's symmetry. For 107 bulk crystals with that warning, the HSE06 gaps were within 0.1 eV of VASP's. Its effect on the slabs is untested.", "warnings": ["Nothing tests how far the two crystals would react in time, or whether this interface could be grown. Other faces, endings or oxygen contents can give very different values."], "caution": "Some of these results are doubtful; see the notes after them.", "substrate": {"formula": "AgAlS2", "space_group": "I-42d", "lattice_lengths_A": [5.707, 5.707, 10.278], "face": "(101)", "cells_in_the_ending": 1, "outer_planes_before_relaxing": "Ag, S at 0.6 Å, Ag at 1.2 Å, S at 2.1 Å", "on_the_relaxed_bare_face": "each element's outermost atom lies at a depth of 0.0 Å for S, 0.4 Å for Ag and 2.0 Å for Al", "hse06_gap_eV": 3.19, "r2scan_rvv10_gap_without_spin_orbit_coupling_eV": 2.51, "spin_orbit_coupling_included": true, "bare_ionisation_energy_eV": 6.63, "bare_electron_affinity_eV": 3.44}, "film": {"formula": "Nb3S4", "space_group": "P6_3/m", "lattice_lengths_A": [9.586, 9.586, 3.385], "face": "(10-10)", "cells_in_the_ending": 1, "outer_planes_before_relaxing": "Nb, S at 0.5 Å, S at 1.4 Å, Nb at 1.9 Å", "on_the_relaxed_bare_face": "each element's outermost atom lies at a depth of 0.0 Å for Nb and 0.3 Å for S", "note": "The lattice lengths are the unstrained crystal's, and the bare levels the strained film's.", "bare_work_function_eV": 3.67}, "fit": "3 cells of Nb₃S₄(10-10) on 3 of AgAlS₂(101), with [1-213] along [1-3-1], in 100.6 Å² and 180 atoms; the film is strained by +3.2% and +0.2% in the plane and −1.3% along its normal", "values": {"electron_barrier_eV": 1.2, "hole_barrier_eV": 1.99, "work_of_separation_J_per_m2": 1.08, "shortest_distance_across_A": 2.45, "interface_dipole_eV": -0.97}, "standard_errors": {}, "definitions": {"electron_barrier_eV": "The substrate's conduction edge less the Fermi level.", "hole_barrier_eV": "The Fermi level less the substrate's valence edge.", "work_of_separation_J_per_m2": "The energy to part the interface into two relaxed slabs, with the film still strained.", "shortest_distance_across_A": "The shortest distance between an atom of the substrate and one of the film.", "interface_dipole_eV": "How far joining raises the film's levels against the substrate's, from where a common vacuum level puts them."}, "search": ["the learned potential PET-MAD, with D3's dispersion, relaxed 128 placings of 4 pairs of endings, and has a work of separation of 1.22 J/m² for this one", "AgAlS₂ ends, before relaxing and in one cell of its face, in Ag, S at 0.6 Å, Ag at 1.2 Å, S at 2.1 Å", "Nb₃S₄ ends, before relaxing and in one cell of its face, in Nb, S at 0.5 Å, S at 1.4 Å, Nb at 1.9 Å"], "other_endings": ["in the same DFT with AgAlS₂ ending in S, Al at 0.4 Å, S at 1.0 Å, Al at 1.7 Å, which ranks 0.13 J/m² behind: electron barrier 1.38 eV, hole barrier 1.81 eV, dipole −1.49 eV and work of separation 0.95 J/m², with a bare ionisation energy of 6.98 eV for AgAlS₂ and Nb–S nearest across (its joined cell's furthest atom, of S, moved 0.76 Å; less sure, for the start of a reaction or of mixing)", "in the same DFT with Nb₃S₄ ending in S, S₂ at 0.4 Å, Nb at 0.7 Å, Nb₂ at 1.8 Å, which ranks 0.62 J/m² behind: electron barrier 1.85 eV, hole barrier 1.34 eV, dipole −0.31 eV and work of separation 0.46 J/m², with a bare work function of 4.99 eV for Nb₃S₄ and S–Ag nearest across (its joined cell's furthest atom, of Ag, moved 1.43 Å; less sure, for a rearranged joined cell)"], "bonding": "shortest distance across 2.45 Å (Nb–S, the film's atom first); contacts within 1.17 times their covalent radii and 0.7 Å of both atoms' shortest: Nb–S 5.0 per nm² at 2.45–2.89 Å, S–Ag 5.0 per nm² at 2.51–2.76 Å, Nb–Ag 5.0 per nm² at 2.83–3.20 Å", "structure": {"cell_A": [[8.561, 5.878, 0.0], [-8.561, 5.878, 0.0], [0.0, 0.0, 48.0]], "symbols": "S Al S Al S Ag S Ag S Al S Al S Ag S Ag S Al S Al S Ag S Ag S Al S Al S Ag S Ag S Al S Al S Ag S Ag S Al S Al S Ag S Ag S Al S Al S Ag S Ag S Al S Al S Ag S Ag S Al S Al S Ag S Ag S Al S Al S Ag S Ag S Al S Al S Ag S Ag S Al S Al S Ag S Ag S S S Nb Nb Nb Nb S S S Nb S S Nb S S S Nb Nb Nb Nb S S S Nb S S Nb S S S Nb Nb Nb Nb S S S Nb S S Nb S S S Nb Nb Nb Nb S S S Nb S S Nb S S S Nb Nb Nb Nb S S S Nb S S Nb S S S Nb Nb Nb Nb S S S Nb S S Nb", "substrate_atoms": 96, "positions_from_the_learned_potential_A": [[1.36, 6.23, 6.67], [0.36, 7.85, 7.68], [1.23, 9.85, 7.47], [-0.02, 11.55, 8.22], [-1.54, 7.48, 8.74], [2.72, 9.46, 9.48], [-4.02, 5.25, 10.15], [0.01, 7.07, 10.73], [1.43, 9.01, 11.62], [0.0, 10.71, 12.02], [-1.68, 6.64, 12.64], [2.85, 8.46, 13.27], [-4.28, 4.28, 13.67], [-0.0, 6.21, 14.51], [1.68, 8.03, 15.14], [0.0, 9.85, 15.76], [-1.43, 5.91, 16.61], [2.85, 7.6, 17.01], [-4.53, 3.54, 17.63], [-5.71, 5.35, 18.26], [1.43, 7.05, 18.66], [0.0, 8.99, 19.5], [-6.88, 4.92, 20.13], [2.7, 6.69, 20.9], [-1.38, 8.73, 21.69], [-5.48, 4.49, 21.79], [1.06, 6.27, 22.94], [0.05, 8.27, 23.38], [1.58, 9.9, 23.33], [-3.69, 5.65, 24.4], [-0.54, 8.86, 25.47], [3.16, 9.41, 25.06], [-4.35, 6.23, 6.67], [-5.34, 7.85, 7.68], [4.09, 3.97, 7.47], [2.83, 5.67, 8.22], [1.32, 1.6, 8.74], [-2.99, 9.46, 9.48], [7.4, 5.25, 10.15], [-5.7, 7.07, 10.73], [4.28, 3.14, 11.62], [2.85, 4.83, 12.02], [-7.39, 6.64, 12.64], [-2.85, 8.46, 13.27], [-1.43, 10.15, 13.67], [-5.71, 6.21, 14.51], [-4.03, 8.03, 15.14], [2.85, 3.97, 15.76], [-7.13, 5.91, 16.61], [-2.85, 7.6, 17.01], [-1.68, 9.42, 17.63], [5.71, 5.35, 18.26], [-4.28, 7.05, 18.66], [2.85, 3.11, 19.5], [4.53, 4.92, 20.13], [-2.54, 6.95, 20.46], [1.22, 2.86, 21.44], [5.66, 4.48, 22.01], [-4.4, 6.45, 22.19], [2.78, 2.23, 22.89], [4.04, 3.99, 23.53], [-0.22, 11.31, 24.75], [1.62, 1.4, 24.6], [-2.9, 8.83, 25.08], [7.07, 6.23, 6.67], [-2.49, 1.97, 7.68], [-1.62, 3.97, 7.47], [-2.88, 5.67, 8.22], [4.17, 7.48, 8.74], [-0.14, 3.59, 9.48], [1.69, 5.25, 10.15], [5.71, 7.07, 10.73], [-1.43, 3.14, 11.62], [-2.85, 4.83, 12.02], [4.03, 6.64, 12.64], [0.0, 2.58, 13.27], [1.43, 4.28, 13.67], [5.71, 6.21, 14.51], [-1.18, 2.15, 15.14], [-2.85, 3.97, 15.76], [4.28, 5.91, 16.61], [-0.0, 1.72, 17.01], [1.18, 3.54, 17.63], [0.0, 5.35, 18.26], [-1.43, 1.17, 18.66], [-2.85, 3.11, 19.5], [-1.18, 4.92, 20.13], [-0.11, 0.77, 20.8], [4.41, 8.56, 21.6], [-0.14, 4.5, 22.17], [6.89, 6.19, 22.76], [-2.92, 2.06, 23.41], [-1.34, 3.59, 24.11], [2.65, 5.77, 25.03], [4.6, 7.43, 25.29], [0.83, 7.15, 26.76], [1.42, 10.04, 41.33], [1.8, 1.68, 41.03], [3.81, 4.54, 40.87], [-4.3, 8.03, 40.43], [-0.39, 10.47, 39.74], [-6.14, 5.5, 39.57], [3.45, 3.98, 38.45], [-4.71, 7.41, 38.17], [6.03, 4.58, 38.22], [-7.94, 5.94, 37.95], [-0.66, 10.1, 36.41], [3.64, 4.2, 35.92], [1.39, 10.04, 35.04], [5.7, 4.14, 34.54], [-4.19, 8.25, 33.13], [-1.04, 9.59, 32.73], [1.11, 0.87, 32.65], [1.54, 10.2, 32.44], [2.56, 2.79, 31.51], [-3.22, 9.51, 31.23], [-7.94, 6.04, 30.34], [1.06, 9.5, 30.11], [-5.36, 6.64, 30.03], [3.51, 4.07, 29.63], [2.13, 2.35, 28.23], [-7.84, 6.22, 27.7], [-4.37, 8.01, 26.91], [-5.77, 6.15, 26.46], [4.27, 8.08, 41.33], [-3.91, 5.6, 41.03], [-1.89, 8.46, 40.87], [-1.45, 6.07, 40.43], [2.46, 8.51, 39.74], [-3.28, 3.54, 39.57], [-2.26, 7.9, 38.45], [-1.85, 5.45, 38.17], [0.32, 8.5, 38.22], [-5.09, 3.98, 37.95], [2.19, 8.15, 36.41], [-2.06, 8.12, 35.92], [4.25, 8.08, 35.04], [-0.01, 8.06, 34.54], [-1.33, 6.29, 33.13], [1.82, 7.63, 32.73], [-4.6, 4.79, 32.65], [4.39, 8.24, 32.44], [-3.15, 6.7, 31.51], [-0.38, 7.57, 31.24], [-5.07, 4.06, 30.35], [3.94, 7.52, 30.11], [-2.48, 4.65, 30.05], [-2.2, 7.95, 29.61], [-3.52, 6.11, 28.23], [-4.96, 4.16, 27.74], [-1.61, 5.97, 26.73], [-2.86, 3.93, 26.41], [7.12, 6.12, 41.33], [-1.06, 3.64, 41.03], [0.96, 6.5, 40.87], [1.41, 4.11, 40.43], [5.32, 6.55, 39.74], [-0.43, 1.59, 39.57], [0.59, 5.94, 38.45], [1.0, 3.49, 38.17], [3.17, 6.54, 38.22], [-2.24, 2.02, 37.95], [5.05, 6.19, 36.41], [0.79, 6.16, 35.92], [7.1, 6.12, 35.04], [2.85, 6.1, 34.54], [1.52, 4.33, 33.13], [4.67, 5.67, 32.73], [-1.74, 2.83, 32.65], [7.24, 6.28, 32.44], [-0.29, 4.76, 31.5], [2.48, 5.62, 31.24], [-2.18, 2.08, 30.35], [6.77, 5.54, 30.12], [0.37, 2.73, 30.05], [0.67, 6.06, 29.6], [-0.64, 4.23, 28.19], [-1.96, 2.18, 27.78], [1.4, 4.2, 26.73], [0.01, 2.27, 26.32]], "relaxed_positions_A": [[1.36, 6.23, 6.67], [0.36, 7.85, 7.68], [1.23, 9.85, 7.47], [-0.02, 11.55, 8.22], [-1.54, 7.48, 8.74], [2.72, 9.46, 9.48], [-4.02, 5.25, 10.15], [0.01, 7.07, 10.73], [1.43, 9.01, 11.62], [0.0, 10.71, 12.02], [-1.68, 6.64, 12.64], [2.85, 8.46, 13.27], [-4.28, 4.28, 13.67], [0.0, 6.21, 14.51], [1.68, 8.03, 15.14], [0.0, 9.85, 15.76], [-1.43, 5.91, 16.61], [2.85, 7.6, 17.01], [-4.53, 3.54, 17.63], [-5.71, 5.35, 18.26], [1.43, 7.05, 18.66], [0.0, 8.99, 19.5], [-6.88, 4.92, 20.13], [2.66, 6.67, 20.94], [-1.36, 8.71, 21.71], [-5.48, 4.49, 21.8], [1.06, 6.24, 22.96], [0.06, 8.24, 23.42], [1.57, 9.89, 23.31], [-3.77, 5.89, 24.61], [-0.48, 8.82, 25.53], [3.18, 9.5, 25.04], [-4.35, 6.23, 6.67], [-5.34, 7.85, 7.68], [4.09, 3.97, 7.47], [2.83, 5.67, 8.22], [1.32, 1.6, 8.74], [-2.99, 9.46, 9.48], [7.4, 5.25, 10.15], [-5.7, 7.07, 10.73], [4.28, 3.14, 11.62], [2.85, 4.83, 12.02], [-7.39, 6.64, 12.64], [-2.85, 8.46, 13.27], [-1.43, 10.15, 13.67], [-5.71, 6.21, 14.51], [-4.03, 8.03, 15.14], [2.85, 3.97, 15.76], [-7.13, 5.91, 16.61], [-2.85, 7.6, 17.01], [-1.68, 9.42, 17.63], [5.71, 5.35, 18.26], [-4.28, 7.05, 18.66], [2.85, 3.11, 19.5], [4.53, 4.92, 20.13], [-2.57, 6.93, 20.5], [1.24, 2.86, 21.45], [5.66, 4.45, 22.02], [-4.39, 6.43, 22.27], [2.8, 2.23, 22.92], [4.06, 3.99, 23.56], [-0.23, 11.25, 24.72], [1.58, 1.38, 24.59], [-2.86, 8.91, 25.16], [7.07, 6.23, 6.67], [-2.49, 1.97, 7.68], [-1.62, 3.97, 7.47], [-2.88, 5.67, 8.22], [4.17, 7.48, 8.74], [-0.14, 3.59, 9.48], [1.69, 5.25, 10.15], [5.71, 7.07, 10.73], [-1.43, 3.14, 11.62], [-2.85, 4.83, 12.02], [4.03, 6.64, 12.64], [0.0, 2.58, 13.27], [1.43, 4.28, 13.67], [5.71, 6.21, 14.51], [-1.18, 2.15, 15.14], [-2.85, 3.97, 15.76], [4.28, 5.91, 16.61], [0.0, 1.72, 17.01], [1.18, 3.54, 17.63], [0.0, 5.35, 18.26], [-1.43, 1.17, 18.66], [-2.85, 3.11, 19.5], [-1.18, 4.92, 20.13], [-0.11, 0.77, 20.81], [4.39, 8.55, 21.58], [-0.14, 4.49, 22.18], [6.89, 6.17, 22.74], [-2.94, 2.04, 23.38], [-1.36, 3.58, 24.08], [2.62, 5.8, 25.2], [4.57, 7.43, 25.26], [0.71, 7.13, 27.05], [1.35, 10.02, 41.32], [1.73, 1.67, 41.03], [3.74, 4.53, 40.86], [-4.37, 8.02, 40.42], [-0.46, 10.46, 39.74], [-6.21, 5.49, 39.56], [3.38, 3.97, 38.44], [-4.78, 7.39, 38.16], [5.96, 4.57, 38.21], [-8.01, 5.93, 37.94], [-0.73, 10.09, 36.4], [3.57, 4.19, 35.91], [1.32, 10.03, 35.03], [5.63, 4.13, 34.53], [-4.26, 8.23, 33.12], [-1.11, 9.57, 32.72], [1.04, 0.86, 32.64], [1.47, 10.18, 32.43], [2.49, 2.77, 31.51], [-3.27, 9.52, 31.24], [-8.02, 6.04, 30.34], [1.01, 9.5, 30.07], [-5.41, 6.63, 30.0], [3.46, 4.08, 29.64], [2.07, 2.35, 28.25], [-7.97, 6.22, 27.73], [-4.45, 8.04, 26.89], [-5.91, 6.15, 26.49], [4.2, 8.06, 41.32], [-3.98, 5.59, 41.03], [-1.96, 8.45, 40.86], [-1.52, 6.06, 40.42], [2.39, 8.5, 39.74], [-3.35, 3.53, 39.56], [-2.33, 7.88, 38.44], [-1.92, 5.43, 38.16], [0.25, 8.48, 38.21], [-5.16, 3.97, 37.94], [2.12, 8.13, 36.4], [-2.13, 8.11, 35.91], [4.18, 8.07, 35.03], [-0.08, 8.04, 34.53], [-1.4, 6.27, 33.12], [1.75, 7.61, 32.72], [-4.67, 4.78, 32.64], [4.32, 8.22, 32.43], [-3.23, 6.68, 31.5], [-0.44, 7.59, 31.25], [-5.11, 4.05, 30.31], [3.88, 7.52, 30.08], [-2.53, 4.65, 30.0], [-2.26, 7.96, 29.61], [-3.57, 6.12, 28.15], [-4.98, 4.14, 27.7], [-1.62, 5.95, 26.68], [-2.83, 3.88, 26.37], [7.05, 6.1, 41.32], [-1.12, 3.63, 41.03], [0.89, 6.49, 40.86], [1.34, 4.1, 40.42], [5.25, 6.54, 39.74], [-0.5, 1.57, 39.56], [0.52, 5.92, 38.44], [0.93, 3.47, 38.16], [3.1, 6.52, 38.21], [-2.31, 2.01, 37.94], [4.98, 6.17, 36.4], [0.72, 6.15, 35.91], [7.03, 6.11, 35.03], [2.78, 6.09, 34.53], [1.45, 4.31, 33.12], [4.6, 5.65, 32.72], [-1.81, 2.82, 32.64], [7.17, 6.26, 32.43], [-0.36, 4.75, 31.5], [2.44, 5.63, 31.26], [-2.24, 2.07, 30.34], [6.7, 5.54, 30.1], [0.31, 2.74, 30.05], [0.64, 6.08, 29.61], [-0.69, 4.22, 28.17], [-2.01, 2.16, 27.78], [1.36, 4.22, 26.76], [-0.05, 2.27, 26.3]], "largest_force_eV_per_A": 0.193}, "notes_on_the_results": {"warnings": ["The joined cell has rearranged, moving an atom of Ag in AgAlS₂ by 3.8 Å, and another search could end elsewhere.", "The crystals have begun to react or mix, and the values include that. These atoms have lost at least half of their shortest bonds to their own crystal, and are bonded to the other: 1 Ag of AgAlS₂ (from S to Nb), 1 S of AgAlS₂ (from Ag to Nb) and 1 Ag of AgAlS₂ (from S to S)."]}, "run_times": ["structure search with the learned potential PET-MAD and D3 (180 atoms): 746 s on 16 vCPUs (AMD EPYC).", "r²SCAN+rVV10 potentials and edges of a bulk crystal in our DFT code (8 atoms): 5 s on 16 vCPUs (AMD EPYC).", "HSE06 band edges of a bulk crystal in our DFT code (8 atoms): 9 s on 16 vCPUs (AMD EPYC).", "r²SCAN+rVV10 relaxation of a slab in our DFT code, 7 runs (84 to 180 atoms): 96 to 894 s each on 16 vCPUs (Intel Xeon).", "r²SCAN+rVV10 single point of a slab in our DFT code, 3 runs (180 atoms): 183 to 226 s each on 60 vCPUs (AMD EPYC, Intel Xeon).", "r²SCAN+rVV10 single point of a slab in our DFT code, 4 runs (84 to 96 atoms): 141 to 290 s each on 16 vCPUs (Intel Xeon)."]}